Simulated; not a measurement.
{"material": "P6₃/mmc MnTe(10-12) on R-3c AlF₃(0001)", "family": "junctions of semiconductors and insulators", "design": {"substrate": "AlF3", "film": "MnTe", "fit": 1}, "method": "One abrupt interface between two stoichiometric slabs in vacuum, at 0 K, with the film strained to the substrate. Indices are on the axes of each space group's standard setting. Each crystal was relaxed beforehand in r²SCAN+rVV10 in VASP. The learned potential PET-MAD ranked its faces and endings, and with D3 chose the arrangement, and but for magnetic metals and some other magnets set the film's thinning and inner displacements and each slab's far face, which DFT holds as they are. r²SCAN+rVV10 in our DFT code (PAW, 480 eV, dipole correction) relaxed up to 6 Å on each side of the interface, and the same atoms of each slab alone, for up to three pairs of endings. The values are those of the pair with the highest work of separation less the cost of its two cuts, which is the potential's less what the bare slabs gain in DFT. Band edges are those of the unstrained bulk crystals in HSE06, plus any spin–orbit shift from r²SCAN in VASP, lined up by the atoms' potentials in each slab's middle, and followed to the interface along any field there.", "check_against_measurements": {"summary": "The valence offsets were compared with published measurements on 103 pairs, whatever face was measured, and the conduction offsets on 40, many of them derived from measured gaps. They were 0.91 and 0.93 eV off (root mean square). Half of the valence offsets were within 0.38 eV, but 19 missed by over 1 eV, and the worst by 3.9 eV. Sorted afterwards, those with a face that is said to be made neutral by a partly filled plane, or with a warning of a field, did no better than predicting no change, and those with a gap of over 6 eV were about 1.2 eV off. The work and the dipole are unchecked. About a fifth of the library was added after this comparison: most of its magnets, ordered alloys and semimetals, every crystal of over 24 atoms, and those with Pr, Nd or a noble gas.", "properties": {"valence offset": {"bar": "missed, with a mean error in a change of 0.92 eV, against a bar of 0.35 and 1.76 for predicting no change", "least_change_taken_as_resolved": "0.95 eV"}, "conduction offset": {"bar": "missed, with a mean error in a change of 0.70 eV, against a bar of 0.35 and 1.42 for predicting no change", "least_change_taken_as_resolved": "0.95 eV"}}}, "known_limit": "Our DFT code often warns that a k-mesh, which is shifted off Γ, lacks the crystal's symmetry. For 107 bulk crystals with that warning, the HSE06 gaps were within 0.1 eV of VASP's. Its effect on the slabs is untested.", "warnings": ["HSE06 can miss a magnet's gap by over 1 eV. It makes those of iron(III)'s and chromium(III)'s oxides too wide, and those of manganese(II)'s compounds too narrow.", "Nothing tests how far the two crystals would react in time, or whether this interface could be grown. Other faces, endings or oxygen contents can give very different values."], "caution": "Some of these results are doubtful; see the notes after them.", "substrate": {"formula": "AlF3", "space_group": "R-3c", "lattice_lengths_A": [4.795, 4.795, 12.48], "face": "(0001)", "cells_in_the_ending": 2, "outer_planes_before_relaxing": "F₃, Al₂ at 1.0 Å, F₆ at 2.1 Å", "on_the_relaxed_bare_face": "each element's outermost atom lies at a depth of 0.0 Å for F and 1.4 Å for Al", "hse06_gap_eV": 10.75, "r2scan_rvv10_gap_without_spin_orbit_coupling_eV": 9.22, "spin_orbit_coupling_included": false, "bare_ionisation_energy_eV": 14.49, "bare_electron_affinity_eV": 3.75}, "film": {"formula": "MnTe", "space_group": "P6_3/mmc", "lattice_lengths_A": [4.113, 4.113, 6.571], "face": "(10-12)", "cells_in_the_ending": 1, "outer_planes_before_relaxing": "Te, Mn₂ at 0.4 Å, Te at 0.8 Å, Te at 2.4 Å", "on_the_relaxed_bare_face": "each element's outermost atom lies at a depth of 0.0 Å for Te and 0.6 Å for Mn", "space_group_note": "The group is that without the spins. The cell was relaxed in a magnetic order of lower symmetry.", "note": "The lattice lengths are the unstrained crystal's, and the bare levels the strained film's.", "hse06_gap_eV": 1.07, "r2scan_rvv10_gap_without_spin_orbit_coupling_eV": 0.75, "spin_orbit_coupling_included": true, "bare_ionisation_energy_eV": 4.65, "bare_electron_affinity_eV": 3.59}, "fit": "2 cells of MnTe(10-12) on 4 of AlF₃(0001), with [1-210] along [1-100], in 79.7 Å² and 224 atoms; the film is strained by +1.0% and −1.0% in the plane and +0.2% along its normal", "values": {"valence_offset_eV": 7.8, "conduction_offset_eV": -1.88, "work_of_separation_J_per_m2": 0.54, "shortest_distance_across_A": 2.09, "interface_dipole_eV": -2.04, "alignment": "straddling (type I), with the lower conduction edge in MnTe and the higher valence edge in MnTe"}, "standard_errors": {}, "definitions": {"valence_offset_eV": "The film's valence edge less the substrate's.", "conduction_offset_eV": "The film's conduction edge less the substrate's.", "work_of_separation_J_per_m2": "The energy to part the interface into two relaxed slabs, with the film still strained.", "shortest_distance_across_A": "The shortest distance between an atom of the substrate and one of the film.", "interface_dipole_eV": "How far joining raises the film's levels against the substrate's, from where a common vacuum level puts them."}, "search": ["the learned potential PET-MAD, with D3's dispersion, relaxed 32 placings of 2 pairs of endings, and has a work of separation of 0.89 J/m² for this one", "AlF₃(0001) is made neutral by a partly filled outer plane, and ends, before relaxing and in 2 cells of its face, in F₃, Al₂ at 1.0 Å, F₆ at 2.1 Å", "MnTe ends, before relaxing and in one cell of its face, in Te, Mn₂ at 0.4 Å, Te at 0.8 Å, Te at 2.4 Å", "the potential has no spin, and was given Mg in place of Mn"], "other_endings": ["in the same DFT with AlF₃ ending in F, Al at 1.0 Å, F₅ at 2.1 Å, which ranks 0.16 J/m² behind: valence offset +6.97 eV, conduction offset −2.71 eV, dipole −1.72 eV and work of separation 0.33 J/m², with a bare ionisation energy of 13.34 eV for AlF₃ and Mn–F nearest across (its joined cell's furthest atom, of F, moved 1.80 Å; less sure, for a rearranged joined cell and a rearranged bare slab)"], "bonding": "shortest distance across 2.09 Å (Mn–F, the film's atom first); contacts within 1.17 times their covalent radii and 0.7 Å of both atoms' shortest: Mn–F 7.5 per nm² at 2.09–2.24 Å, Te–Al 2.5 per nm² at 2.62–2.68 Å", "magnetism": ["bulk MnTe is antiferromagnetic, with 4.3 µB on Mn, which came lowest from 6 collinear starts in VASP's r²SCAN before it was relaxed, by 33 meV for each magnetic atom; longer and non-collinear orders weren't tried, and the real crystal's may differ", "in our DFT code's spheres, which differ from VASP's, its magnetic atoms nearest the interface have 4.0 to 4.2 µB on Mn, against 4.3 to 4.4 µB on Mn at the bare face; inside the slab they have 4.3 to 4.4 µB on Mn", "MnTe's cells are counted as magnetic ones, and its slab's moments needn't cancel", "MnTe's spin–orbit shifts are for one arbitrary direction of its spins", "with spins started as in the bulk, the joined cell has 0.0 µB, and its parts 0.0"], "moments_of_the_structures_atoms_bohr_magnetons": [-0.0, -0.0, -0.0, 0.0, -0.0, 0.0, 0.0, 0.0, 0.0, 0.0, -0.0, 0.0, 0.0, 0.0, 0.0, 0.0, 0.0, 0.0, 0.0, -0.0, 0.0, -0.0, -0.0, -0.0, -0.0, -0.0, -0.0, -0.0, 0.0, -0.0, -0.0, 0.0, 0.0, 0.0, 0.0, 0.0, 0.0, -0.0, -0.0, 0.0, 0.0, 0.0, -0.0, 0.0, -0.0, -0.0, 0.0, -0.0, 0.0, -0.0, -0.0, 0.0, 0.0, 0.0, 0.0, 0.0, 0.0, -0.0, -0.0, 0.0, 0.0, 0.0, 0.0, 0.0, 0.0, 0.0, 0.0, -0.0, 0.0, 0.02, 0.03, 0.02, -0.0, -0.0, -0.0, 0.0, 0.0, 0.0, 0.0, 0.0, -0.0, 0.0, -0.0, 0.0, 0.0, 0.0, 0.0, -0.0, 0.0, -0.0, 0.0, 0.0, 0.0, 0.0, 0.0, -0.0, -0.0, -0.0, -0.0, -0.0, 0.0, -0.0, 0.0, 0.0, -0.0, -0.0, 0.0, -0.0, 0.0, -0.0, -0.0, 0.0, -0.0, -0.0, 0.0, -0.0, -0.0, -0.0, -0.0, -0.0, -0.0, -0.0, -0.0, -0.0, -0.0, -0.0, -0.0, -0.0, -0.0, 0.0, -0.0, -0.0, -0.0, -0.0, 0.0, -0.0, -0.0, -0.0, 0.0, 0.0, -0.0, -0.02, -0.02, -0.03, -0.03, 4.41, -4.45, -0.0, 0.01, 4.42, -4.4, -0.01, 0.0, 4.36, -4.37, -0.0, 0.0, 4.35, -4.35, -0.0, 0.0, 4.34, -4.35, 0.0, -0.0, 4.34, -4.35, 0.0, -0.0, 4.34, -4.36, 0.0, 0.01, 4.34, -4.35, 0.0, -0.0, 4.37, -4.33, -0.03, 0.02, 4.03, -4.07, 0.0, -0.03, 4.41, -4.45, -0.0, 0.01, 4.42, -4.4, -0.01, 0.0, 4.36, -4.37, -0.0, 0.0, 4.35, -4.35, -0.0, 0.0, 4.34, -4.35, 0.0, -0.0, 4.34, -4.35, 0.0, 0.0, 4.34, -4.33, -0.0, -0.01, 4.37, -4.34, 0.01, 0.0, 4.35, -4.33, -0.02, 0.01, 4.15, -4.06, -0.03], "structure": {"cell_A": [[-7.193, -4.153, 0.0], [4.795, -8.305, 0.0], [0.0, 0.0, 57.6]], "symbols": "F F F Al Al F F F F F F Al Al F F F F F F Al Al F F F F F F Al Al F F F F F F Al Al F F F F F F Al Al F F F F F F Al Al F F F F F F Al Al F F F F F F Al Al F F F F F F Al Al F F F F F F Al Al F F F F F F Al Al F F F F F F Al Al F F F F F F Al Al F F F F F F Al Al F F F F F F Al Al F F F F F F Al Al F F F F F F Al Al F F F Te Mn Mn Te Te Mn Mn Te Te Mn Mn Te Te Mn Mn Te Te Mn Mn Te Te Mn Mn Te Te Mn Mn Te Te Mn Mn Te Te Mn Mn Te Te Mn Mn Te Te Mn Mn Te Te Mn Mn Te Te Mn Mn Te Te Mn Mn Te Te Mn Mn Te Te Mn Mn Te Te Mn Mn Te Te Mn Mn Te Te Mn Mn Te Te Mn Mn Te", "substrate_atoms": 144, "positions_from_the_learned_potential_A": [[-4.76, -2.75, 6.64], [-1.06, -4.08, 7.24], [0.32, -1.86, 6.85], [0.02, -11.04, 8.25], [-0.17, -2.9, 8.02], [-1.51, -2.47, 9.14], [0.56, -4.13, 9.17], [-1.46, -5.79, 9.2], [-3.9, -6.66, 9.05], [-4.33, -4.22, 9.04], [0.88, -1.7, 9.22], [2.44, -9.65, 10.2], [-4.87, -5.57, 10.18], [-0.95, -4.41, 11.24], [-2.9, -2.76, 11.22], [-0.93, -1.12, 11.26], [-5.74, -4.39, 11.22], [-5.27, -6.93, 11.26], [-3.38, -5.26, 11.19], [-2.41, -4.15, 12.27], [-7.18, -4.15, 12.29], [0.96, -3.88, 13.32], [0.48, -1.38, 13.32], [-1.44, -3.04, 13.32], [-3.84, -3.88, 13.32], [-1.91, -5.54, 13.32], [-3.84, -7.19, 13.32], [0.0, -2.77, 14.36], [-4.8, -2.77, 14.36], [-0.96, -1.66, 15.4], [-0.48, -4.15, 15.4], [1.44, -2.5, 15.4], [-3.35, -5.81, 15.4], [-5.28, -4.15, 15.4], [-3.35, -2.5, 15.4], [-2.4, -1.38, 16.44], [-4.8, -5.54, 16.44], [-6.24, -5.26, 17.48], [-4.31, -6.92, 17.48], [0.96, -4.43, 17.48], [-1.44, -5.26, 17.48], [-1.91, -2.77, 17.48], [-3.84, -4.43, 17.48], [0.0, -0.0, 18.52], [-2.4, -4.15, 18.52], [1.44, -3.04, 19.56], [-0.48, -1.38, 19.56], [-5.75, -3.88, 19.56], [-3.35, -3.04, 19.56], [-2.88, -5.54, 19.56], [-0.96, -3.88, 19.56], [0.0, -2.78, 20.57], [-0.01, -11.06, 20.57], [-3.88, -6.66, 21.58], [-4.34, -4.13, 21.6], [0.92, -1.66, 21.66], [-1.43, -2.56, 21.67], [0.52, -4.15, 21.68], [-1.44, -5.78, 21.63], [-4.8, -5.52, 22.61], [-2.36, -1.42, 22.66], [-5.73, -4.45, 23.75], [-5.11, -6.87, 23.76], [-3.27, -5.22, 23.48], [-0.89, -4.43, 23.82], [-2.96, -2.79, 23.72], [-0.92, -1.22, 23.81], [2.33, -4.13, 24.78], [-2.42, -4.2, 24.65], [-2.97, -5.35, 25.82], [0.86, -3.61, 25.63], [-2.03, -3.18, 26.0], [-2.36, -6.9, 6.64], [1.34, -8.23, 7.24], [2.72, -6.01, 6.85], [-2.38, -6.89, 8.25], [2.22, -7.05, 8.02], [0.88, -6.62, 9.14], [2.95, -8.28, 9.17], [0.94, -9.94, 9.2], [-1.5, -10.81, 9.05], [-1.94, -8.37, 9.04], [3.28, -5.86, 9.22], [0.04, -5.49, 10.2], [-2.48, -9.72, 10.18], [1.45, -8.56, 11.24], [-0.5, -6.91, 11.22], [1.46, -5.27, 11.26], [-3.34, -8.54, 11.22], [-2.87, -11.08, 11.26], [-0.98, -9.41, 11.19], [-0.01, -8.3, 12.27], [-4.79, -8.31, 12.29], [3.35, -8.03, 13.32], [2.88, -5.54, 13.32], [0.96, -7.19, 13.32], [-1.44, -8.03, 13.32], [0.48, -9.69, 13.32], [-1.44, -11.35, 13.32], [2.4, -6.92, 14.36], [-2.4, -6.92, 14.36], [1.44, -5.81, 15.4], [1.91, -8.31, 15.4], [3.84, -6.65, 15.4], [-0.96, -9.96, 15.4], [-2.88, -8.31, 15.4], [-0.96, -6.65, 15.4], [-0.0, -5.54, 16.44], [-2.4, -9.69, 16.44], [-3.84, -9.42, 17.48], [-1.91, -11.07, 17.48], [3.35, -8.58, 17.48], [0.96, -9.42, 17.48], [0.48, -6.92, 17.48], [-1.44, -8.58, 17.48], [2.4, -4.15, 18.52], [-0.0, -8.31, 18.52], [3.84, -7.19, 19.56], [1.91, -5.54, 19.56], [-3.35, -8.03, 19.56], [-0.96, -7.19, 19.56], [-0.48, -9.69, 19.56], [1.44, -8.03, 19.56], [2.41, -6.93, 20.59], [-2.4, -6.92, 20.57], [-1.46, -10.8, 21.64], [-1.95, -8.28, 21.67], [3.33, -5.83, 21.72], [0.96, -6.68, 21.68], [2.93, -8.32, 21.68], [0.98, -9.96, 21.63], [-2.39, -9.69, 22.69], [0.01, -5.53, 22.66], [-3.33, -8.61, 23.85], [-2.76, -11.04, 23.86], [-0.88, -9.39, 23.64], [1.48, -8.65, 23.74], [-0.63, -6.89, 23.71], [1.46, -5.31, 23.78], [-0.02, -0.04, 24.84], [0.03, -8.23, 24.62], [-0.72, -8.91, 26.01], [3.32, -8.03, 25.79], [0.98, -7.15, 25.58], [1.43, -5.16, 50.96], [2.8, -7.52, 50.14], [-4.87, -6.71, 50.32], [-0.59, -1.65, 50.19], [0.84, -8.28, 48.27], [-6.12, -4.52, 47.99], [1.6, -5.44, 48.01], [-4.74, -6.92, 47.44], [-0.89, -1.13, 45.76], [0.53, -3.59, 45.35], [-2.47, -10.85, 45.35], [1.95, -6.04, 44.95], [-1.39, -4.41, 43.34], [-3.57, -8.95, 42.93], [-0.57, -1.68, 42.93], [-2.15, -11.4, 42.53], [1.7, -5.62, 40.92], [3.12, -8.07, 40.51], [-4.67, -7.03, 40.51], [-0.26, -2.22, 40.11], [1.2, -8.9, 38.5], [-5.78, -5.13, 38.09], [2.02, -6.16, 38.09], [-4.36, -7.58, 37.69], [-0.5, -1.8, 36.08], [0.91, -4.26, 35.67], [-2.08, -11.52, 35.67], [2.33, -6.71, 35.27], [-1.01, -5.08, 33.66], [-3.18, -9.61, 33.26], [-0.19, -2.35, 33.25], [-1.79, -12.06, 32.75], [2.1, -6.26, 31.13], [3.27, -8.76, 30.68], [-4.42, -7.58, 30.83], [0.08, -2.77, 30.29], [1.51, -9.61, 28.51], [0.82, -3.15, 27.53], [2.12, -7.19, 27.13], [-3.87, -8.78, 27.23], [-2.16, -7.23, 50.96], [-0.8, -9.6, 50.14], [-1.27, -4.63, 50.32], [-4.19, -3.73, 50.19], [-2.76, -10.36, 48.27], [-2.53, -2.44, 47.99], [-2.0, -7.52, 48.01], [-1.14, -4.85, 47.44], [-4.49, -3.21, 45.76], [-3.07, -5.66, 45.35], [1.13, -8.78, 45.35], [-1.65, -8.12, 44.95], [-4.99, -6.49, 43.34], [0.03, -6.87, 42.93], [-4.17, -3.75, 42.93], [1.44, -9.32, 42.53], [-1.89, -7.69, 40.92], [-0.48, -10.15, 40.51], [-1.08, -4.96, 40.51], [-3.86, -4.3, 40.11], [-2.4, -10.98, 38.5], [-2.18, -3.05, 38.09], [-1.58, -8.24, 38.09], [-0.76, -5.5, 37.69], [-4.1, -3.88, 36.08], [-2.68, -6.33, 35.67], [1.51, -9.45, 35.67], [-1.26, -8.79, 35.27], [-4.6, -7.16, 33.66], [0.41, -7.54, 33.26], [-3.79, -4.42, 33.25], [1.81, -9.98, 32.82], [-1.62, -8.37, 30.99], [-0.03, -10.71, 30.77], [-0.79, -5.48, 30.69], [-3.6, -4.92, 30.28], [-5.94, -4.47, 27.1], [-3.01, -4.21, 27.54], [-1.09, -8.45, 27.93], [-0.53, -5.75, 27.95]], "relaxed_positions_A": [[-4.76, -2.75, 6.64], [-1.06, -4.08, 7.24], [0.32, -1.86, 6.85], [0.02, -11.04, 8.25], [-0.17, -2.9, 8.02], [-1.51, -2.47, 9.14], [0.56, -4.13, 9.17], [-1.46, -5.79, 9.2], [-3.9, -6.66, 9.05], [-4.33, -4.22, 9.04], [0.88, -1.7, 9.22], [2.44, -9.65, 10.2], [-4.87, -5.57, 10.18], [-0.95, -4.41, 11.24], [-2.9, -2.76, 11.22], [-0.93, -1.12, 11.26], [-5.74, -4.39, 11.22], [-5.27, -6.93, 11.26], [-3.38, -5.26, 11.19], [-2.41, -4.15, 12.27], [-7.18, -4.15, 12.29], [0.96, -3.88, 13.32], [0.48, -1.38, 13.32], [-1.44, -3.04, 13.32], [-3.84, -3.88, 13.32], [-1.91, -5.54, 13.32], [-3.84, -7.19, 13.32], [0.0, -2.77, 14.36], [-4.8, -2.77, 14.36], [-0.96, -1.66, 15.4], [-0.48, -4.15, 15.4], [1.44, -2.5, 15.4], [-3.35, -5.81, 15.4], [-5.28, -4.15, 15.4], [-3.35, -2.5, 15.4], [-2.4, -1.38, 16.44], [-4.8, -5.54, 16.44], [-6.24, -5.26, 17.48], [-4.31, -6.92, 17.48], [0.96, -4.43, 17.48], [-1.44, -5.26, 17.48], [-1.91, -2.77, 17.48], [-3.84, -4.43, 17.48], [0.0, 0.0, 18.52], [-2.4, -4.15, 18.52], [1.44, -3.04, 19.56], [-0.48, -1.38, 19.56], [-5.75, -3.88, 19.56], [-3.35, -3.04, 19.56], [-2.88, -5.54, 19.56], [-0.96, -3.88, 19.56], [0.0, -2.78, 20.6], [-0.01, -11.06, 20.6], [-3.87, -6.64, 21.6], [-4.35, -4.15, 21.6], [0.93, -1.68, 21.66], [-1.44, -2.54, 21.66], [0.5, -4.16, 21.65], [-1.43, -5.78, 21.62], [-4.8, -5.52, 22.66], [-2.37, -1.42, 22.69], [-5.76, -4.46, 23.74], [-5.12, -6.89, 23.76], [-3.29, -5.2, 23.51], [-0.9, -4.43, 23.78], [-2.95, -2.79, 23.71], [-0.94, -1.21, 23.79], [2.32, -4.16, 24.8], [-2.39, -4.19, 24.68], [-2.82, -5.41, 25.81], [0.86, -3.7, 25.63], [-1.99, -3.12, 25.96], [-2.36, -6.9, 6.64], [1.34, -8.23, 7.24], [2.72, -6.01, 6.85], [-2.38, -6.89, 8.25], [2.22, -7.05, 8.02], [0.88, -6.62, 9.14], [2.95, -8.28, 9.17], [0.94, -9.94, 9.2], [-1.5, -10.81, 9.05], [-1.94, -8.37, 9.04], [3.28, -5.86, 9.22], [0.04, -5.49, 10.2], [-2.48, -9.72, 10.18], [1.45, -8.56, 11.24], [-0.5, -6.91, 11.22], [1.46, -5.27, 11.26], [-3.34, -8.54, 11.22], [-2.87, -11.08, 11.26], [-0.98, -9.41, 11.19], [-0.01, -8.3, 12.27], [-4.79, -8.31, 12.29], [3.35, -8.03, 13.32], [2.88, -5.54, 13.32], [0.96, -7.19, 13.32], [-1.44, -8.03, 13.32], [0.48, -9.69, 13.32], [-1.44, -11.35, 13.32], [2.4, -6.92, 14.36], [-2.4, -6.92, 14.36], [1.44, -5.81, 15.4], [1.91, -8.31, 15.4], [3.84, -6.65, 15.4], [-0.96, -9.96, 15.4], [-2.88, -8.31, 15.4], [-0.96, -6.65, 15.4], [0.0, -5.54, 16.44], [-2.4, -9.69, 16.44], [-3.84, -9.42, 17.48], [-1.91, -11.07, 17.48], [3.35, -8.58, 17.48], [0.96, -9.42, 17.48], [0.48, -6.92, 17.48], [-1.44, -8.58, 17.48], [2.4, -4.15, 18.52], [0.0, -8.31, 18.52], [3.84, -7.19, 19.56], [1.91, -5.54, 19.56], [-3.35, -8.03, 19.56], [-0.96, -7.19, 19.56], [-0.48, -9.69, 19.56], [1.44, -8.03, 19.56], [2.41, -6.93, 20.61], [-2.4, -6.91, 20.6], [-1.45, -10.78, 21.64], [-1.96, -8.29, 21.66], [3.35, -5.84, 21.7], [0.96, -6.68, 21.67], [2.91, -8.32, 21.67], [0.98, -9.95, 21.63], [-2.39, -9.69, 22.73], [0.0, -5.54, 22.68], [-3.35, -8.61, 23.83], [-2.76, -11.06, 23.84], [-0.88, -9.36, 23.65], [1.47, -8.65, 23.75], [-0.61, -6.89, 23.71], [1.47, -5.3, 23.72], [-0.04, -0.05, 24.87], [0.05, -8.21, 24.68], [-0.67, -8.93, 26.04], [3.33, -8.04, 25.81], [1.0, -7.1, 25.59], [1.4, -5.1, 50.76], [2.76, -7.46, 49.94], [-4.9, -6.65, 50.11], [-0.62, -1.59, 49.99], [0.81, -8.22, 48.06], [-6.16, -4.46, 47.79], [1.57, -5.38, 47.8], [-4.77, -6.86, 47.24], [-0.92, -1.07, 45.56], [0.5, -3.53, 45.15], [-2.5, -10.79, 45.15], [1.91, -5.98, 44.74], [-1.42, -4.35, 43.14], [-3.6, -8.89, 42.73], [-0.61, -1.62, 42.73], [-2.19, -11.34, 42.32], [1.67, -5.56, 40.72], [3.09, -8.01, 40.31], [-4.71, -6.98, 40.31], [-0.29, -2.16, 39.9], [1.17, -8.84, 38.3], [-5.81, -5.07, 37.89], [1.98, -6.1, 37.89], [-4.39, -7.52, 37.48], [-0.54, -1.74, 35.88], [0.88, -4.2, 35.47], [-2.12, -11.46, 35.47], [2.3, -6.65, 35.07], [-1.04, -5.02, 33.46], [-3.22, -9.55, 33.05], [-0.22, -2.29, 33.05], [-1.81, -12.0, 32.57], [2.11, -6.24, 30.99], [3.3, -8.76, 30.64], [-4.43, -7.61, 30.74], [0.07, -2.77, 30.23], [1.54, -9.61, 28.53], [1.0, -3.12, 27.66], [2.1, -7.09, 27.37], [-3.79, -8.76, 27.21], [-2.2, -7.17, 50.76], [-0.83, -9.54, 49.94], [-1.3, -4.57, 50.11], [-4.22, -3.67, 49.99], [-2.79, -10.3, 48.06], [-2.56, -2.38, 47.79], [-2.03, -7.46, 47.8], [-1.17, -4.79, 47.24], [-4.52, -3.15, 45.56], [-3.1, -5.6, 45.15], [1.09, -8.72, 45.15], [-1.68, -8.06, 44.74], [-5.02, -6.43, 43.14], [-0.01, -6.81, 42.73], [-4.2, -3.69, 42.73], [1.41, -9.26, 42.32], [-1.93, -7.64, 40.72], [-0.51, -10.09, 40.31], [-1.11, -4.9, 40.31], [-3.89, -4.24, 39.9], [-2.43, -10.92, 38.3], [-2.21, -2.99, 37.89], [-1.61, -8.18, 37.89], [-0.8, -5.45, 37.48], [-4.13, -3.82, 35.88], [-2.72, -6.27, 35.47], [1.48, -9.39, 35.47], [-1.3, -8.73, 35.07], [-4.64, -7.1, 33.46], [0.38, -7.48, 33.05], [-3.82, -4.36, 33.05], [1.8, -9.94, 32.7], [-1.6, -8.36, 30.92], [-0.0, -10.72, 30.71], [-0.75, -5.49, 30.68], [-3.57, -4.94, 30.26], [-5.86, -4.5, 27.08], [-3.0, -4.18, 27.65], [-1.03, -8.43, 28.13], [-0.5, -5.75, 27.97]], "largest_force_eV_per_A": 0.109}, "notes_on_the_results": {"warnings": ["AlF₃'s bare levels, and so the dipole, are those of its partly filled plane, and may be far from a real surface's. So may the line-up, where the crystals hardly bond.", "The joined cell has rearranged, moving an atom of F in AlF₃ by 1.4 Å and an atom of Te in MnTe by 2.2 Å, and another search could end elsewhere.", "The crystals have begun to react or mix, and the values include that. These atoms have lost at least half of their shortest bonds to their own crystal, and are bonded to the other: 1 Te of MnTe (from Mn to Al).", "Alone, the slab of AlF₃ has rearranged, moving an atom of F by 1.6 Å, much as in the joined cell. Its bare levels are that slab's, and the work is measured against it."]}, "run_times": ["structure search with the learned potential PET-MAD and D3 (224 atoms): 1,023 s on 16 vCPUs (Intel Xeon).", "r²SCAN+rVV10 potentials and edges of a bulk crystal in our DFT code, 2 runs (4 to 8 atoms): 6 to 9 s each on 16 vCPUs (AMD EPYC).", "HSE06 band edges of a bulk crystal in our DFT code, 2 runs (4 to 8 atoms): 10 to 14 s each on 16 vCPUs (AMD EPYC, Intel Xeon).", "r²SCAN+rVV10 relaxation of a slab in our DFT code, 7 runs (80 to 224 atoms): 162 to 3,980 s each on 16 vCPUs (Intel Xeon).", "r²SCAN+rVV10 single point of a slab in our DFT code, 2 runs (224 atoms): 424 to 555 s each on 60 vCPUs (Intel Xeon).", "r²SCAN+rVV10 single point of a slab in our DFT code, 3 runs (80 to 144 atoms): 56 to 194 s each on 16 vCPUs (Intel Xeon)."]}